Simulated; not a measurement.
{"formula": "Rb2Lu2(Te4O10)(TeO3)2", "space_group": "P-1", "property": "orbital make-up of the electronic states", "method": {"name": "r²SCAN, with Löwdin's projections of the states", "program": "our DFT code", "known_error": "In our tests on 61 crystals, our DFT code and VASP agreed within 0.05 eV on a centre and 1 point on a share nine times in ten, but another choice of orbitals often changes a share by 10 to 60% of itself, and typically moves a centre by 0.1 eV, or by 0.3 for an early metal's d and 0.7 for a metal's p."}, "notes": ["Our DFT code projects the states on free atoms' orbitals, made orthogonal by Löwdin's method, and our own script averages over energy, so counts and shares are approximate.", "A shell's centre is the mean energy of the middle 80% of its filled states, over all its element's atoms, and its marks are the means around their 10% and 90% points. Its count includes its share of the bonds, so a formally empty shell has one too.", "What a shell has below the lowest energy that is counted, as in the 2s bands of N, O and F, is left out, so its count can be short.", "Energies are from the valence-band top, and states are counted down to −12 eV, or −17 for Rb 4p and Te 5s. A shell may have gaps between its marks, so its centre is a mean and needn't be a level. Weight in a distant band can pull a mark far out, and the centre too.", "The shares of the highest filled and the lowest empty state are means over any states that are degenerate with them. Those within 0.3 eV can differ, since a flatter band nearby can outweigh that state.", "The rest of the states lies in shells that aren't named, such as most elements' outer s, or in no orbital, as between the atoms. Most metals' empty p shells aren't projected on, so their neighbours' counts and shares take in part of that weight.", "The d shell of Lu is wide enough to take in part of the neighbours' states, so its weight in the filled states can be too high.", "r²SCAN puts Lu's filled 4f levels too high, so their centre is too shallow, and their share of the highest filled states can be too high.", "These states are calculated without spin–orbit coupling, which would split Lu 4f, Rb 4p and Te 5p.", "The remaining notes are on the crystal's structure and ground state.", "The gap in r²SCAN is typically 20 to 30% too narrow, by our tests."], "structure": {"cell": {"a": 5.935, "b": 7.674, "c": 11.412, "alpha": 79.2, "beta": 89.28, "gamma": 70.49}, "sites": [["Rb", "2i", 0.141, 0.6286, 0.3303], ["Lu", "1a", 0, 0, 0], ["Lu", "1f", 0.5, 0, 0.5], ["Te", "2i", 0.0721, 0.8149, 0.6518], ["Te", "2i", 0.2206, 0.5041, 0.9207], ["Te", "2i", 0.4855, 0.0223, 0.1658], ["O", "2i", 0.1052, 0.4744, 0.1018], ["O", "2i", 0.1697, 0.2358, 0.4229], ["O", "2i", 0.1763, 0.7568, 0.9187], ["O", "2i", 0.2324, 0.5622, 0.7348], ["O", "2i", 0.2489, 0.13, 0.9028], ["O", "2i", 0.2742, 0.8144, 0.5256], ["O", "2i", 0.2744, 0.892, 0.153], ["O", "2i", 0.4037, 0.0714, 0.6749]], "relaxed_in": "r²SCAN", "starting_structure": "a guess, made by putting other elements into another crystal's structure, and relaxing or resizing it with learned potentials"}, "values": {"filled_shells": {"Rb 4p": {"electrons_per_atom": 6.0, "centre_eV": -8.74, "lower_mark_eV": -8.9, "upper_mark_eV": -8.6}, "Lu 5d": {"electrons_per_atom": 1.2, "centre_eV": -3.06, "lower_mark_eV": -6.3, "upper_mark_eV": -1.2}, "Lu 4f": {"electrons_per_atom": 14.0, "centre_eV": -1.67, "lower_mark_eV": -2.1, "upper_mark_eV": -1.0}, "Te 5s": {"electrons_per_atom": 1.3, "centre_eV": -7.88, "lower_mark_eV": -10.4, "upper_mark_eV": -0.7}, "Te 5p": {"electrons_per_atom": 1.9, "centre_eV": -3.97, "lower_mark_eV": -5.7, "upper_mark_eV": -1.0}, "O 2p": {"electrons_per_atom": 5.0, "centre_eV": -2.32, "lower_mark_eV": -5.4, "upper_mark_eV": -0.6}}, "shares_within_0.3_eV_of_the_valence_band_top_percent": {"O 2p": 71, "Te 5p": 11, "Te 5s": 11, "Lu 4f": 3, "Lu 5d": 1, "the rest": 3}, "shares_within_0.3_eV_of_the_conduction_band_bottom_percent": {"Te 5p": 56, "O 2p": 23, "Te 5s": 3, "Lu 5d": 1, "the rest": 17}, "shares_of_the_highest_filled_state_percent": {"O 2p": 74, "Te 5s": 10, "Te 5p": 9, "Lu 4f": 4, "the rest": 3}, "shares_of_the_lowest_empty_state_percent": {"Te 5p": 55, "O 2p": 24, "Te 5s": 4, "Lu 5d": 1, "the rest": 16}}, "ground_state": {"method": "r²SCAN", "program": "our DFT code", "energy_above_hull_meV_per_atom": 0, "magnetic_order": "none"}, "notes_on_the_results": {"notes": ["The highest energy at which Rb 4p holds most of the states is −8.55 eV, and the next band begins 0.05 eV above that."]}, "run_times": {"this_property": ["Our DFT code, r²SCAN single point with density of states (26 atoms, 60 k-points, 400-point k-mesh for the density of states): 3.0 min on 16 vCPUs (Intel Xeon)."]}}